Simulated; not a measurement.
{"material": "I4/mmm CaO₂(001) on Fm-3m PbS(100)", "family": "junctions of semiconductors and insulators", "design": {"substrate": "PbS", "film": "CaO2", "fit": 1}, "method": "One abrupt interface between two stoichiometric slabs in vacuum, at 0 K, with the film strained to the substrate. Indices are on the axes of each space group's standard setting. Each crystal was relaxed beforehand in r²SCAN+rVV10 in VASP. The learned potential PET-MAD ranked its faces and endings, and with D3 chose the arrangement, and but for magnetic metals and some other magnets set the film's thinning and inner displacements and each slab's far face, which DFT holds as they are. r²SCAN+rVV10 in our DFT code (PAW, 480 eV, dipole correction) relaxed up to 6 Å on each side of the interface, and the same atoms of each slab alone, for up to three pairs of endings. The values are those of the pair with the highest work of separation less the cost of its two cuts, which is the potential's less what the bare slabs gain in DFT. Band edges are those of the unstrained bulk crystals in HSE06, plus any spin–orbit shift, lined up by the atoms' potentials in each slab's middle, and followed to the interface along any field there. The spin–orbit shifts of PbS are HSE06's own, on that build. They're how far the whole zone's edges move, against the mean potential, when the coupling is turned on.", "check_against_measurements": {"summary": "The valence offsets were compared with published measurements on 103 pairs, whatever face was measured, and the conduction offsets on 40, many of them derived from measured gaps. They were 0.91 and 0.93 eV off (root mean square). Half of the valence offsets were within 0.38 eV, but 19 missed by over 1 eV, and the worst by 3.9 eV. Sorted afterwards, those with a face that is said to be made neutral by a partly filled plane, or with a warning of a field, did no better than predicting no change, and those with a gap of over 6 eV were about 1.2 eV off. The work and the dipole are unchecked. About a fifth of the library was added after this comparison: most of its magnets, ordered alloys and semimetals, every crystal of over 24 atoms, and those with Pr, Nd or a noble gas.", "properties": {"valence offset": {"bar": "missed, with a mean error in a change of 0.92 eV, against a bar of 0.35 and 1.76 for predicting no change", "least_change_taken_as_resolved": "0.95 eV"}, "conduction offset": {"bar": "missed, with a mean error in a change of 0.70 eV, against a bar of 0.35 and 1.42 for predicting no change", "least_change_taken_as_resolved": "0.95 eV"}}}, "known_limit": "Our DFT code often warns that a k-mesh, which is shifted off Γ, lacks the crystal's symmetry. For 107 bulk crystals with that warning, the HSE06 gaps were within 0.1 eV of VASP's. Its effect on the slabs is untested.", "warnings": ["Nothing tests how far the two crystals would react in time, or whether this interface could be grown. Other faces, endings or oxygen contents can give very different values."], "caution": "Some of these results are doubtful; see the notes after them.", "substrate": {"formula": "PbS", "space_group": "Fm-3m", "lattice_lengths_A": [5.944, 5.944, 5.944], "face": "(100)", "cells_in_the_ending": 1, "outer_planes_before_relaxing": "PbS, PbS at 3.0 Å", "on_the_relaxed_bare_face": "each element's outermost atom lies at a depth of 0.0 Å for Pb and 0.0 Å for S", "hse06_gap_eV": 0.3, "r2scan_rvv10_gap_without_spin_orbit_coupling_eV": 0.59, "spin_orbit_coupling_included": true, "bare_ionisation_energy_eV": 4.41, "bare_electron_affinity_eV": 4.1}, "film": {"formula": "CaO2", "space_group": "I4/mmm", "lattice_lengths_A": [3.273, 3.273, 6.634], "face": "(001)", "cells_in_the_ending": 1, "outer_planes_before_relaxing": "O, Ca at 0.8 Å, O at 1.5 Å", "on_the_relaxed_bare_face": "each element's outermost atom lies at a depth of 0.0 Å for O and 0.8 Å for Ca", "note": "The lattice lengths are the unstrained crystal's, and the bare levels the strained film's.", "hse06_gap_eV": 5.02, "r2scan_rvv10_gap_without_spin_orbit_coupling_eV": 3.51, "spin_orbit_coupling_included": false, "bare_ionisation_energy_eV": 6.54, "bare_electron_affinity_eV": 1.53}, "fit": "8 cells of CaO₂(001) on 5 of PbS(100), with [1-10] along [01-3], in 88.3 Å² and 224 atoms; the film is strained by +1.5% and +1.5% in the plane and −1.2% along its normal", "values": {"valence_offset_eV": -2.32, "conduction_offset_eV": 2.39, "work_of_separation_J_per_m2": 0.42, "shortest_distance_across_A": 2.94, "interface_dipole_eV": -0.19, "alignment": "straddling (type I), with the lower conduction edge in PbS and the higher valence edge in PbS"}, "standard_errors": {}, "definitions": {"valence_offset_eV": "The film's valence edge less the substrate's.", "conduction_offset_eV": "The film's conduction edge less the substrate's.", "work_of_separation_J_per_m2": "The energy to part the interface into two relaxed slabs, with the film still strained.", "shortest_distance_across_A": "The shortest distance between an atom of the substrate and one of the film.", "interface_dipole_eV": "How far joining raises the film's levels against the substrate's, from where a common vacuum level puts them."}, "search": ["the learned potential PET-MAD, with D3's dispersion, relaxed 32 placings, and has a work of separation of 0.44 J/m² for this one", "PbS ends, before relaxing and in one cell of its face, in PbS, PbS at 3.0 Å", "CaO₂ ends, before relaxing and in one cell of its face, in O, Ca at 0.8 Å, O at 1.5 Å"], "other_endings": [], "bonding": "shortest distance across 2.94 Å (O–Pb, the film's atom first); contacts within 1.17 times their covalent radii and 0.7 Å of both atoms' shortest: Ca–S 1.1 per nm² at 3.04 Å, Ca–Pb 1.1 per nm² at 3.67 Å", "structure": {"cell_A": [[4.203, 8.407, 0.0], [-8.407, 4.203, 0.0], [0.0, 0.0, 56.0]], "symbols": "Pb S Pb S Pb S Pb S Pb S Pb S Pb S Pb S Pb S Pb S Pb S Pb S Pb S Pb S Pb S Pb S Pb S Pb S Pb S Pb S Pb S Pb S Pb S Pb S Pb S Pb S Pb S Pb S Pb S Pb S Pb S Pb S Pb S Pb S Pb S Pb S Pb S Pb S Pb S Pb S O Ca O O Ca O O Ca O O Ca O O Ca O O Ca O O Ca O O Ca O O Ca O O Ca O O Ca O O Ca O O Ca O O Ca O O Ca O O Ca O O Ca O O Ca O O Ca O O Ca O O Ca O O Ca O O Ca O O Ca O O Ca O O Ca O O Ca O O Ca O O Ca O O Ca O O Ca O O Ca O O Ca O O Ca O O Ca O O Ca O O Ca O O Ca O O Ca O O Ca O O Ca O O Ca O O Ca O O Ca O O Ca O O Ca O O Ca O O Ca O", "substrate_atoms": 80, "positions_from_the_learned_potential_A": [[-2.1, 6.31, 7.33], [-4.2, 4.21, 7.38], [-4.2, 4.2, 10.15], [-2.1, 6.3, 10.11], [-2.1, 6.3, 13.26], [-4.2, 4.2, 13.26], [-4.2, 4.2, 16.24], [-2.1, 6.3, 16.24], [-2.1, 6.3, 19.21], [-4.2, 4.2, 19.21], [-4.2, 4.2, 22.18], [-2.1, 6.3, 22.18], [-2.1, 6.3, 25.29], [-4.21, 4.2, 25.35], [-4.21, 4.2, 28.12], [-2.08, 6.29, 28.03], [-2.1, 10.51, 7.33], [-4.2, 8.41, 7.38], [-4.2, 8.4, 10.15], [-2.1, 10.51, 10.11], [-2.1, 10.51, 13.26], [-4.2, 8.41, 13.26], [-4.2, 8.41, 16.24], [-2.1, 10.51, 16.24], [-2.1, 10.51, 19.21], [-4.2, 8.41, 19.21], [-4.2, 8.41, 22.18], [-2.1, 10.51, 22.18], [-2.13, 10.51, 25.29], [-4.21, 8.41, 25.27], [-4.18, 8.45, 28.15], [-2.13, 10.52, 28.02], [-6.3, 6.31, 7.33], [-8.4, 4.21, 7.38], [-4.2, 12.61, 10.15], [-6.3, 6.3, 10.11], [-6.3, 6.3, 13.26], [0.0, 0.0, 13.26], [0.0, 0.0, 16.24], [-6.3, 6.3, 16.24], [-6.3, 6.3, 19.21], [0.0, 0.0, 19.21], [0.0, 0.0, 22.18], [-6.3, 6.3, 22.18], [-6.31, 6.31, 25.29], [4.19, 8.41, 25.28], [-0.05, 0.04, 28.14], [-6.3, 6.33, 28.02], [2.11, 6.31, 7.33], [0.01, 4.21, 7.38], [0.0, 4.2, 10.15], [2.11, 6.3, 10.11], [2.1, 6.3, 13.26], [0.0, 4.2, 13.26], [0.0, 4.2, 16.24], [2.1, 6.3, 16.24], [2.1, 6.3, 19.21], [0.0, 4.2, 19.21], [0.0, 4.2, 22.18], [2.1, 6.3, 22.18], [2.1, 6.31, 25.28], [-0.0, 4.21, 25.26], [0.02, 4.16, 28.11], [2.08, 6.3, 28.11], [-2.1, 2.1, 7.33], [0.01, 8.41, 7.38], [0.0, 8.4, 10.15], [-2.1, 2.1, 10.11], [-2.1, 2.1, 13.26], [0.0, 8.41, 13.26], [0.0, 8.41, 16.24], [-2.1, 2.1, 16.24], [-2.1, 2.1, 19.21], [0.0, 8.41, 19.21], [0.0, 8.41, 22.18], [-2.1, 2.1, 22.18], [-2.11, 2.09, 25.28], [-0.01, 8.4, 25.27], [-0.04, 8.38, 28.11], [-2.11, 2.08, 28.02], [-4.39, 4.17, 48.67], [-2.27, 3.12, 47.84], [-4.37, 4.17, 47.16], [-2.42, 3.18, 45.36], [-4.39, 4.18, 44.6], [-2.18, 3.1, 43.89], [-4.29, 4.15, 42.11], [-2.18, 3.1, 41.36], [-4.28, 4.15, 40.61], [-2.18, 3.1, 38.83], [-4.28, 4.15, 38.08], [-2.18, 3.1, 37.33], [-4.29, 4.15, 35.56], [-2.13, 3.19, 34.9], [-4.51, 4.35, 34.1], [-2.28, 3.08, 32.36], [-4.19, 4.29, 31.8], [-2.1, 3.42, 30.9], [-2.29, 8.38, 48.67], [-0.17, 7.33, 47.84], [-2.27, 8.38, 47.16], [-0.32, 7.39, 45.36], [-2.29, 8.39, 44.6], [-0.08, 7.3, 43.89], [-2.18, 8.35, 42.11], [-0.08, 7.3, 41.36], [-2.18, 8.35, 40.61], [-0.08, 7.3, 38.83], [-2.18, 8.35, 38.08], [-0.08, 7.3, 37.33], [-2.18, 8.35, 35.56], [-0.14, 7.35, 34.88], [-2.11, 8.63, 34.09], [0.15, 7.33, 32.22], [-2.32, 8.4, 31.68], [-0.33, 7.48, 30.79], [0.86, 9.43, 48.67], [2.98, 8.38, 47.84], [0.89, 9.43, 47.16], [2.83, 8.44, 45.36], [0.87, 9.44, 44.6], [3.07, 8.35, 43.89], [0.97, 9.4, 42.11], [3.07, 8.35, 41.36], [0.97, 9.4, 40.61], [3.07, 8.35, 38.83], [0.97, 9.4, 38.08], [3.07, 8.35, 37.33], [0.97, 9.4, 35.56], [2.98, 8.39, 34.9], [1.09, 9.66, 34.09], [3.19, 8.35, 32.16], [0.87, 9.48, 31.71], [2.83, 8.61, 30.71], [-0.19, 2.07, 48.67], [-6.48, 5.23, 47.84], [-0.16, 2.07, 47.16], [-6.62, 5.28, 45.36], [-0.18, 2.08, 44.6], [-6.39, 5.2, 43.89], [-0.08, 2.05, 42.11], [-6.39, 5.2, 41.36], [-0.08, 2.05, 40.61], [-6.39, 5.2, 38.83], [-0.08, 2.05, 38.08], [-6.39, 5.2, 37.33], [-0.08, 2.05, 35.56], [-6.49, 5.26, 34.9], [0.0, 2.32, 34.09], [-6.28, 5.19, 32.37], [-0.24, 2.09, 31.66], [-6.63, 5.32, 30.9], [-1.24, 5.22, 48.67], [0.88, 4.17, 47.84], [-1.21, 5.23, 47.16], [0.73, 4.23, 45.36], [-1.24, 5.23, 44.6], [0.97, 4.15, 43.89], [-1.13, 5.2, 42.11], [0.97, 4.15, 41.36], [-1.13, 5.2, 40.61], [0.97, 4.15, 38.83], [-1.13, 5.2, 38.08], [0.97, 4.15, 37.33], [-1.13, 5.2, 35.56], [1.01, 4.27, 34.86], [-1.32, 5.41, 34.09], [0.81, 4.07, 32.25], [-1.06, 5.35, 31.69], [1.04, 4.39, 30.79], [1.91, 6.27, 48.67], [-4.38, 9.43, 47.84], [1.94, 6.28, 47.16], [-4.52, 9.49, 45.36], [1.92, 6.28, 44.6], [-4.28, 9.4, 43.89], [2.02, 6.25, 42.11], [-4.28, 9.4, 41.36], [2.02, 6.25, 40.61], [-4.29, 9.4, 38.83], [2.02, 6.25, 38.08], [-4.28, 9.4, 37.33], [2.02, 6.25, 35.56], [-4.27, 9.51, 34.89], [1.85, 6.42, 34.07], [-4.44, 9.38, 32.14], [2.13, 6.41, 31.3], [-4.07, 9.7, 30.71], [-3.34, 11.53, 48.67], [-1.22, 10.48, 47.84], [-3.32, 11.53, 47.16], [-1.37, 10.54, 45.36], [-3.34, 11.54, 44.6], [-1.13, 10.45, 43.89], [-3.23, 11.5, 42.11], [-1.13, 10.45, 41.36], [-3.23, 11.5, 40.61], [-1.13, 10.45, 38.83], [-3.23, 11.5, 38.08], [-1.13, 10.45, 37.33], [-3.23, 11.5, 35.56], [-1.09, 10.54, 34.9], [-3.46, 11.67, 34.09], [-1.21, 10.36, 32.37], [-3.09, 11.58, 31.73], [-0.97, 10.75, 30.93], [-5.44, 7.32, 48.67], [-3.32, 6.28, 47.84], [-5.42, 7.33, 47.16], [-3.47, 6.33, 45.36], [-5.44, 7.34, 44.6], [-3.23, 6.25, 43.89], [-5.34, 7.3, 42.11], [-3.23, 6.25, 41.36], [-5.34, 7.3, 40.61], [-3.23, 6.25, 38.83], [-5.34, 7.3, 38.08], [-3.23, 6.25, 37.33], [-5.34, 7.3, 35.56], [-3.32, 6.31, 34.9], [-5.27, 7.59, 34.09], [-3.1, 6.31, 32.34], [-5.53, 7.3, 31.72], [-3.53, 6.43, 30.9]], "relaxed_positions_A": [[-2.1, 6.31, 7.33], [-4.2, 4.21, 7.38], [-4.2, 4.2, 10.15], [-2.1, 6.3, 10.11], [-2.1, 6.3, 13.26], [-4.2, 4.2, 13.26], [-4.2, 4.2, 16.24], [-2.1, 6.3, 16.24], [-2.1, 6.3, 19.21], [-4.2, 4.2, 19.21], [-4.2, 4.2, 22.18], [-2.1, 6.3, 22.18], [-2.1, 6.3, 25.25], [-4.21, 4.2, 25.33], [-4.2, 4.21, 28.09], [-2.08, 6.28, 28.06], [-2.1, 10.51, 7.33], [-4.2, 8.41, 7.38], [-4.2, 8.4, 10.15], [-2.1, 10.51, 10.11], [-2.1, 10.51, 13.26], [-4.2, 8.41, 13.26], [-4.2, 8.41, 16.24], [-2.1, 10.51, 16.24], [-2.1, 10.51, 19.21], [-4.2, 8.41, 19.21], [-4.2, 8.41, 22.18], [-2.1, 10.51, 22.18], [-2.12, 10.51, 25.25], [-4.21, 8.41, 25.26], [-4.19, 8.44, 28.09], [-2.13, 10.5, 28.04], [-6.3, 6.31, 7.33], [-8.4, 4.21, 7.38], [-4.2, 12.61, 10.15], [-6.3, 6.3, 10.11], [-6.3, 6.3, 13.26], [0.0, 0.0, 13.26], [0.0, 0.0, 16.24], [-6.3, 6.3, 16.24], [-6.3, 6.3, 19.21], [0.0, 0.0, 19.21], [0.0, 0.0, 22.18], [-6.3, 6.3, 22.18], [-6.31, 6.31, 25.25], [4.19, 8.4, 25.26], [-0.03, 0.03, 28.09], [-6.3, 6.32, 28.05], [2.11, 6.31, 7.33], [0.01, 4.21, 7.38], [0.0, 4.2, 10.15], [2.11, 6.3, 10.11], [2.1, 6.3, 13.26], [0.0, 4.2, 13.26], [0.0, 4.2, 16.24], [2.1, 6.3, 16.24], [2.1, 6.3, 19.21], [0.0, 4.2, 19.21], [0.0, 4.2, 22.18], [2.1, 6.3, 22.18], [2.1, 6.3, 25.22], [0.0, 4.2, 25.25], [0.02, 4.17, 28.07], [2.08, 6.29, 28.14], [-2.1, 2.1, 7.33], [0.01, 8.41, 7.38], [0.0, 8.4, 10.15], [-2.1, 2.1, 10.11], [-2.1, 2.1, 13.26], [0.0, 8.41, 13.26], [0.0, 8.41, 16.24], [-2.1, 2.1, 16.24], [-2.1, 2.1, 19.21], [0.0, 8.41, 19.21], [0.0, 8.41, 22.18], [-2.1, 2.1, 22.18], [-2.11, 2.09, 25.24], [-0.0, 8.39, 25.26], [-0.03, 8.38, 28.07], [-2.11, 2.07, 28.04], [-4.38, 4.16, 48.67], [-2.26, 3.11, 47.84], [-4.36, 4.16, 47.16], [-2.41, 3.17, 45.36], [-4.38, 4.17, 44.6], [-2.17, 3.08, 43.89], [-4.28, 4.13, 42.11], [-2.17, 3.08, 41.36], [-4.28, 4.13, 40.61], [-2.17, 3.08, 38.84], [-4.28, 4.13, 38.09], [-2.17, 3.08, 37.34], [-4.28, 4.13, 35.56], [-2.13, 3.21, 34.84], [-4.49, 4.35, 34.11], [-2.29, 3.04, 32.37], [-4.17, 4.29, 31.76], [-2.1, 3.43, 30.93], [-2.28, 8.36, 48.67], [-0.16, 7.31, 47.84], [-2.26, 8.37, 47.16], [-0.31, 7.37, 45.36], [-2.28, 8.37, 44.6], [-0.07, 7.29, 43.89], [-2.17, 8.34, 42.11], [-0.07, 7.29, 41.36], [-2.17, 8.34, 40.61], [-0.07, 7.29, 38.84], [-2.17, 8.34, 38.09], [-0.07, 7.29, 37.34], [-2.17, 8.34, 35.56], [-0.14, 7.38, 34.82], [-2.13, 8.62, 34.1], [0.22, 7.28, 32.26], [-2.34, 8.4, 31.63], [-0.3, 7.49, 30.86], [0.87, 9.41, 48.67], [2.99, 8.36, 47.84], [0.9, 9.42, 47.16], [2.84, 8.42, 45.36], [0.88, 9.42, 44.6], [3.08, 8.34, 43.89], [0.98, 9.39, 42.11], [3.08, 8.34, 41.36], [0.98, 9.39, 40.61], [3.08, 8.34, 38.84], [0.98, 9.39, 38.09], [3.08, 8.34, 37.34], [0.98, 9.39, 35.56], [2.98, 8.42, 34.83], [1.06, 9.66, 34.1], [3.21, 8.34, 32.17], [0.86, 9.46, 31.7], [2.83, 8.63, 30.74], [-0.18, 2.06, 48.67], [-6.47, 5.21, 47.84], [-0.15, 2.06, 47.16], [-6.62, 5.27, 45.36], [-0.18, 2.07, 44.6], [-6.38, 5.19, 43.89], [-0.07, 2.03, 42.11], [-6.38, 5.18, 41.36], [-0.07, 2.03, 40.61], [-6.38, 5.19, 38.84], [-0.07, 2.03, 38.09], [-6.38, 5.19, 37.34], [-0.07, 2.03, 35.56], [-6.48, 5.28, 34.84], [-0.02, 2.31, 34.1], [-6.24, 5.19, 32.38], [-0.25, 2.09, 31.6], [-6.61, 5.32, 30.93], [-1.23, 5.21, 48.67], [0.89, 4.16, 47.84], [-1.21, 5.21, 47.16], [0.74, 4.22, 45.36], [-1.23, 5.22, 44.6], [0.98, 4.13, 43.89], [-1.12, 5.19, 42.11], [0.98, 4.13, 41.36], [-1.12, 5.19, 40.61], [0.98, 4.13, 38.84], [-1.12, 5.18, 38.09], [0.98, 4.13, 37.34], [-1.12, 5.19, 35.56], [1.0, 4.29, 34.8], [-1.3, 5.41, 34.1], [0.79, 4.03, 32.29], [-1.03, 5.36, 31.67], [1.03, 4.38, 30.85], [1.92, 6.26, 48.67], [-4.37, 9.42, 47.84], [1.95, 6.26, 47.16], [-4.51, 9.47, 45.36], [1.93, 6.27, 44.6], [-4.28, 9.39, 43.89], [2.03, 6.24, 42.11], [-4.28, 9.39, 41.36], [2.03, 6.24, 40.61], [-4.28, 9.39, 38.84], [2.03, 6.24, 38.09], [-4.28, 9.39, 37.34], [2.03, 6.24, 35.56], [-4.27, 9.53, 34.81], [1.88, 6.43, 34.08], [-4.46, 9.36, 32.17], [2.15, 6.42, 31.17], [-4.09, 9.71, 30.75], [-3.33, 11.52, 48.67], [-1.21, 10.47, 47.84], [-3.31, 11.52, 47.16], [-1.36, 10.52, 45.36], [-3.33, 11.53, 44.6], [-1.12, 10.44, 43.89], [-3.23, 11.49, 42.11], [-1.12, 10.44, 41.36], [-3.22, 11.49, 40.61], [-1.12, 10.44, 38.84], [-3.22, 11.49, 38.09], [-1.12, 10.44, 37.34], [-3.23, 11.49, 35.56], [-1.09, 10.56, 34.85], [-3.44, 11.68, 34.1], [-1.24, 10.33, 32.39], [-3.08, 11.59, 31.72], [-0.98, 10.74, 30.97], [-5.43, 7.31, 48.67], [-3.32, 6.26, 47.84], [-5.41, 7.31, 47.16], [-3.46, 6.32, 45.36], [-5.43, 7.32, 44.6], [-3.22, 6.24, 43.89], [-5.33, 7.29, 42.11], [-3.22, 6.24, 41.36], [-5.33, 7.29, 40.61], [-3.23, 6.24, 38.84], [-5.33, 7.29, 38.09], [-3.22, 6.24, 37.34], [-5.33, 7.29, 35.56], [-3.31, 6.34, 34.84], [-5.28, 7.58, 34.1], [-3.06, 6.31, 32.36], [-5.54, 7.31, 31.69], [-3.52, 6.43, 30.94]], "largest_force_eV_per_A": 0.046}, "notes_on_the_results": {"warnings": ["Spin–orbit coupling may close or invert PbS's gap, so its edges may be out by a few tenths of an eV.", "The comparison with measurements had no search of the whole zone, and took every spin–orbit shift from r²SCAN, so it doesn't test how the edges of PbS and CaO₂ are found here."]}, "run_times": ["structure search with the learned potential PET-MAD and D3 (224 atoms): 669 s on 16 vCPUs (AMD EPYC).", "r²SCAN+rVV10 potentials and edges of a bulk crystal in our DFT code, 2 runs (2 to 3 atoms): 4 to 5 s each on 16 vCPUs (AMD EPYC).", "HSE06 band edges of a bulk crystal in our DFT code, 2 runs (2 to 3 atoms): 6 to 8 s each on 16 vCPUs (AMD EPYC).", "r²SCAN+rVV10 relaxation of a slab in our DFT code, 3 runs (80 to 224 atoms): 26 to 996 s each on 16 vCPUs (AMD EPYC, Intel Xeon).", "r²SCAN+rVV10 single point of a slab in our DFT code, 3 runs (80 to 224 atoms): 14 to 252 s each on 16 vCPUs (AMD EPYC, Intel Xeon).", "HSE06 band edges of PbS, at listed points and over the zone, in our DFT code (2 atoms): 9 s on 16 vCPUs (AMD EPYC).", "HSE06 band edges of PbS over the zone, without and with spin–orbit coupling, each started from r²SCAN, in our DFT code (2 atoms): 54 s on 16 vCPUs (Intel Xeon).", "HSE06 band edges of CaO₂, at listed points and over the zone, in our DFT code (3 atoms): 11 s on 16 vCPUs (AMD EPYC)."]}